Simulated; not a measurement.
{"reaction": "CoCl2 + SiH4 → Co(SiH3)Cl + HCl", "what": "Silylation in the gas: the SiH3 of SiH4 takes the place of Cl on Co, and that leaves with its H.", "about": "One reaction of two uncharged molecules in the gas. The first is a precursor for atomic layer or chemical vapour deposition, a fragment of one or the product of its earlier exchanges, and the other a co-reactant, etchant, by-product or radical that it may meet. Such reactions run where doses overlap, and are only analogues of those on a surface. The reaction was listed by rule, so the same pair may react faster in another way, and its molecules may never have been made. Each is taken as a monomer, though some, such as BH3 and many of Al's, dimerise. Formulas show which atoms are joined, and no multiple bonds.", "method": {"program": "PySCF 2.15.1, in Gaussian basis sets with density fitting. Elements beyond Kr have scalar-relativistic core potentials, and lighter ones no relativity.", "search": "The learned potential OrbMol-v2 searched each molecule's shapes, conformers and spins. It sought the path from random guesses with the bonds half made, and by drawing the free molecules together, and followed each saddle down on both sides. Isomers of one complex are taken to interconvert freely.", "structures": "The lowest few forms of each molecule and the lowest path's saddles were relaxed in ωB97X-D3(BJ), in def2-TZVP with def2-SVP on C and H. So were that path's intermediates, and the reactants' complex and the deepest one where the potential binds them by over 34 kJ/mol, in one whole spin. That functional also gave the harmonic vibrations (by finite differences), the dipoles, the Mayer bond orders and the Hirshfeld charges, whose free atoms are spherical, spin-restricted Hartree–Fock ones.", "energies": "Single points on those structures in def2-TZVPD, with no counterpoise correction. ωB97M-V is the main method, and each molecule has the spin that is lowest in it. Open shells are unrestricted, and so is a singlet saddle, pair's complex or molecule with a partly filled d shell, where ωB97X-D3(BJ) finds that lower. Those states were tested for stability only in that functional, from which the others start. The d⁰ molecules of Cr, Ru and Os were tested too, unless a doubt says otherwise, but are taken as open shells only where all four functionals prefer that by 8 kJ/mol or more, since exact exchange favours it. Other singlet molecules are restricted and untested. r²SCAN has no exact exchange, and usually puts barriers too low. Spin–orbit coupling is left out, but for the levels of free O, OH and halogen atoms, which are from separate first-order PBE0 runs in our DFT code.", "CCSD(T)": "On restricted Hartree–Fock orbitals with a frozen core, in def2-TZVPP, plus MP2's change on going to def2-QZVPP. It isn't extrapolated to a complete basis. Transition metals' outer s and p shells, and the d shells of Ga to Br and In to I, are correlated in these valence bases with no counterpoise correction, which overbinds their saddles and complexes (by up to 26 kJ/mol, or 39%, in a few tests in MP2).", "thermal_terms": "Ideal gases at 1 bar, of rigid rotors with unscaled harmonic vibrations, each in one conformer. The entropy of modes under about 100 cm⁻¹ is damped by Grimme's formula. All the methods share these terms.", "rates": "Transition-state theory from the free reactants over each saddle, with Eckart's tunnelling. That is in series with their meeting, as hard spheres 5 Å across, and with the products' parting, by detailed balance with such a meeting (or for a single product, with its falling apart at kT/h). They're forward rates, in the limit of high pressure, with any complex in a steady state. An error of 10 kJ/mol changes one eightfold at 300 °C. The shared entropies' error can be tenfold too, and isn't in the spread."}, "known_errors": ["Against measurements on small molecules, ωB97M-V missed three of our five marks. Its reaction enthalpies are off by 7 kJ/mol on average (8%) in 27 cases with no transition metal, which passed, and by 20 (24%) in 14 with one, which missed. Its 16 rates of abstraction are off threefold on average, which passed. Its 12 other rates are off twentyfold, and their changes between like cases by 106%, which missed. The worst are its only two of transition metals: Ti(NMe2)4 with NH3 is ten million times too slow, for no known reason, and Fe(CO)4 with H2, which changes spin, 20,000 times too fast. Its 20 activation energies are off by 7 kJ/mol (42%), which missed. In that order CCSD(T), which lacks that Ti case, is off by 6%, 16%, elevenfold, eightfold and 21%. Four more cases have no calculated rate. Nearly all the rates are of silanes and germanes, and none is of Mo, W, Ru, Rh or Ir, nor of an exchange between centres, a silylation, an addition to an oxo or a transfer of O.", "In 47 random cases with a rate, most of them small, a separate search from other random starts gave one over ten times higher in 1 (2%), by 300,000 times, and over ten times lower in 2.", "DFT refines only the potential's lowest saddle for a stage, unless that fails. "], "molecules": {"CoCl2": {"spin": "quartet", "reacting_bonds": ["Co–Cl 2.09 Å, order 1.13"], "charges_e": ["Co +0.44"], "dipole_D": 0.0, "symmetry_number": 2}, "SiH4": {"spin": "singlet", "reacting_bonds": ["H–Si 1.48 Å, order 0.96"], "dipole_D": 0.0, "symmetry_number": 12}, "Co(SiH3)Cl": {"spin": "quartet", "reacting_bonds": ["Co–Si 2.40 Å, order 0.96"], "charges_e": ["Co +0.44"], "dipole_D": 1.16, "symmetry_number": 3}, "HCl": {"spin": "singlet", "reacting_bonds": ["H–Cl 1.28 Å, order 0.99"], "dipole_D": 1.26, "symmetry_number": 1}}, "reaction_enthalpy_at_298_K_kJ_mol": {"ωB97M-V": 142.9, "PW6B95-D3(BJ)": 140.2, "PBE0-D3(BJ)": 130.5, "r²SCAN-D4": 148.6, "CCSD(T)": 142.1, "range": "18.1 kJ/mol, 13% of their mean size", "signs": "agree"}, "of_which_zero_point_kJ_mol": -4.4, "reaction_entropy_at_298_K_J_mol_K": 18.7, "ωB97M-V_reaction_free_energy_at_1_bar_kJ_mol": {"100 °C": 135.9, "200 °C": 133.8, "300 °C": 131.7, "400 °C": 129.4}, "paths": [{"whole_spin": "quartet", "tries": 192, "path": "The lowest found. A lower one may exist.", "stages": [{"saddle_between": "the reactants' complex and the products' complex, by descents in DFT", "imaginary_mode_cm-1": "503i", "enthalpy_over_the_free_reactants_at_298_K_kJ_mol": {"ωB97M-V": 133.5, "PW6B95-D3(BJ)": 121.1, "PBE0-D3(BJ)": 105.7, "r²SCAN-D4": 101.9, "CCSD(T)": 136.3, "range": "34.4 kJ/mol, 29% of their mean size", "signs": "agree"}, "of_which_zero_point_kJ_mol": -5.8, "entropy_at_298_K_J_mol_K": -106.0, "parting": ["Co–Cl 2.40 Å, order 0.50", "H–Si 2.13 Å, order 0.18"], "forming": ["Co–Si 2.46 Å, order 0.77", "H–Cl 1.42 Å, order 0.61"], "other_bonds_between_the_two": ["Co–H 1.91 Å, order 0.16"], "charge_on_the_first_reactants_atoms_e": -0.02, "spin_on_them": 2.86, "structure_Å": "Co 0.00 0.00 0.00; Cl -2.30 0.12 -0.67; Cl 1.33 -0.95 1.38; Si 0.71 1.65 -1.68; H -0.23 2.30 -2.63; H 1.36 2.73 -0.89; H -1.20 0.84 -1.22; H 1.74 0.94 -2.49"}], "lowest_complexes_found": [{"what": "the reactants' complex", "enthalpy_over_the_free_reactants_at_298_K_kJ_mol": {"ωB97M-V": -23.1, "PW6B95-D3(BJ)": -28.1, "PBE0-D3(BJ)": -31.1, "r²SCAN-D4": -32.7, "range": "9.6 kJ/mol, 33% of their mean size", "signs": "agree"}, "entropy_at_298_K_J_mol_K": -111.8, "parting": ["Co–Cl 2.15 Å, order 0.99", "H–Si 1.51 Å, order 0.78"], "forming": ["Co–Si 2.56 Å, order 0.32", "H–Cl 3.12 Å, order 0.00"], "other_bonds_between_the_two": ["Co–H 2.02 Å, order 0.18", "Co–H 2.01 Å, order 0.18"], "charge_on_the_first_reactants_atoms_e": -0.22, "spin_on_them": 2.89}]}], "rates": {"°C": [100, 200, 300, 400], "log10_rate_constant_cm3_per_molecule_and_s": {"ωB97M-V": [-30.7, -26.5, -23.8, -21.8], "PW6B95-D3(BJ)": [-29.0, -25.2, -22.6, -20.8], "PBE0-D3(BJ)": [-27.0, -23.5, -21.3, -19.7], "r²SCAN-D4": [-29.2, -24.7, -21.9, -19.9], "CCSD(T)": [-31.0, -26.8, -24.0, -22.0], "range": [4.0, 3.3, 2.7, 2.3]}, "ωB97M-V_log10_chance_per_collision": [-21.3, -17.2, -14.5, -12.6], "ωB97M-V_limited_at_300_°C_by": "a saddle", "ωB97M-V_tunnelling_factor_at_the_highest_saddle": [1.0, 1.0, 1.0, 1.0]}, "run_times": ["search over shapes, conformers and spins, with the learned potential OrbMol-v2, 4 runs (2 to 6 atoms): 10 to 31 s each on 4 vCPUs (AMD EPYC, Intel Xeon).", "ωB97X-D3(BJ) relaxations and vibrations, and single points in four functionals, in PySCF, 2 runs (3 to 6 atoms): 1,022 to 1,130 s each on 16 vCPUs (AMD EPYC).", "ωB97X-D3(BJ) relaxations and vibrations, and single points in four functionals, in PySCF, 2 runs (2 to 5 atoms): 8 to 24 s each on 4 vCPUs (AMD EPYC).", "search for a reaction's path, with the learned potential OrbMol-v2, 2 runs (8 atoms): 179 to 305 s each on 16 vCPUs (AMD EPYC).", "ωB97X-D3(BJ) saddle search and vibrations, and single points in four functionals, in PySCF (8 atoms): 2,140 s on 8 vCPUs (AMD EPYC).", "ωB97X-D3(BJ) relaxation of a complex, its vibrations, and single points in four functionals, in PySCF (8 atoms): 1,214 s on 8 vCPUs (AMD EPYC).", "CCSD(T) in a triple-zeta basis, and MP2 in that and a quadruple-zeta one, in PySCF (8 atoms): 2,797 s on 16 vCPUs (AMD EPYC).", "CCSD(T) in a triple-zeta basis, and MP2 in that and a quadruple-zeta one, in PySCF, 2 runs (3 to 6 atoms): 379 to 779 s each on 8 vCPUs (AMD EPYC, Intel Xeon).", "CCSD(T) in a triple-zeta basis, and MP2 in that and a quadruple-zeta one, in PySCF, 2 runs (2 to 5 atoms): 4 to 38 s each on 4 vCPUs (AMD EPYC)."]}